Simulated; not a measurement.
{"property": "how strain changes a point defect's energies", "host": "β-Ga2O3", "formula": "Ga2O3", "defect": "Li on a site of Ga", "symbol": "Li_Ga", "method": "Plane-wave PAW DFT, in a supercell of 170 sites with one k-point away from Γ, Gaussian smearing of 0.01 eV and no symmetry, at 0 K and without vibrations, dispersion or spin–orbit coupling. Each charge starts from its own lowest site, structure and spin, which a search of many sites, rebonded shapes and random moves had found in r²SCAN and HSE06, without strain and with an older build. HSE06 relaxed the atoms to 0.005 eV/Å without strain, and to 0.01 at each strain of the series. DD-r²SCAN, r²SCAN and HSEsol each moved the atoms again, without strain. Each method has its own lattice and elastic constants, and its cutoff's middle is 510 eV in HSE06, 570 eV in DD-r²SCAN, 570 eV in r²SCAN and 570 eV in HSEsol. DD-r²SCAN is a dielectric-dependent global hybrid on r²SCAN, whose 26.5% of exact exchange is the inverse of r²SCAN's optical permittivity. G₀W₀ gives only the slope of the host's gap, on r²SCAN's orbitals and lattice and among 4×2×2 k-points, and warned that its gap or screening isn't converged. Each relaxed cell was searched for lower electronic states, with an open shell's net spin held. A strained one starts from the unstrained structure and magnetic order, so another form may come lower under strain. Dipoles come from the stress less the perfect supercell's, averaged over the defect's own symmetry. Charged formation energies have Kumagai and Oba's correction, with r²SCAN's static permittivity and its slope in the strain. Their dipoles take the band edge's own slope, in place of the program's estimated offset.", "known_error": "Against measurements, and as a share of their mean size, HSE06 missed the volumes of 12 dopants in Si, Ge, GaAs and diamond by 20% on average, the pressure shifts of 16 levels in Si, Ge, GaAs and InP by 19%, and the traceless dipoles of 6 defects in Si and diamond by 26%, with every clear sign right. Most of those levels' shifts are largely the band's own. No other host was checked, and so no oxide or nitride.", "definitions": "Strain and stress are positive in tension. The conventional cell's a lies along x and its b in the plane of x and y, and tensors are listed as xx, yy, zz, yz, xz and xy. The elastic dipole is minus the formation energy's slope in the strain, with the atoms' chemical potentials fixed. The relaxation volume is that energy's slope in the pressure, where 1 Å³ is 6.24 meV/GPa. It's the crystal's change of volume at a fixed number of sites. An atom's listed neighbours are only its nearest, and may leave out bonds that are over about a tenth longer. A charged defect's values depend on where its electrons go, and have the Fermi level tied to the valence band's top unless they name the conduction band. Where a strain splits either edge, dipoles and slopes take its mean, while the series takes the highest valence state and the lowest conduction one. Under biaxial strain the crystal is a film on the named plane with a free face, and under uniaxial stress a bar along the named direction with free sides, both by linear elasticity. The values hold only for the printed form and its copies under the host's symmetry. Any form on an unlike site or along an unlike bond wasn't strained, though it can lie close in energy and have slopes of the other sign.", "notes": ["By the search it can also take the charge +1, at which it wasn't strained.", "All the methods share a supercell and k-point that needn't have the host's symmetry. Where an unpaired electron has nearly equal orbitals to choose from, that can pick one or turn the dipole.", "r²SCAN has no value for the charge 0, since its spin was shared out differently."], "host_crystal": {"space_group": "C2/m", "a_b_c_Å": {"HSE06": [12.279, 3.042, 5.808], "DD-r²SCAN": [12.163, 3.017, 5.77], "r²SCAN": [12.256, 3.04, 5.809], "HSEsol": [12.166, 3.019, 5.764]}, "β_in_HSE06_degrees": 103.8, "volume_per_atom_Å3": {"HSE06": 10.53, "DD-r²SCAN": 10.28, "r²SCAN": 10.51, "HSEsol": 10.28}, "bulk_modulus_GPa": {"HSE06": 181, "DD-r²SCAN": 197, "r²SCAN": 181, "HSEsol": 190}, "elastic_constants_in_HSE06_GPa": {"C11": 246, "C12": 127, "C13": 135, "C15": -19, "C22": 357, "C23": 81, "C25": 14, "C33": 358, "C35": 8, "C44": 52, "C46": 18, "C55": 76, "C66": 99}, "band_gap_eV": {"HSE06": 4.19, "DD-r²SCAN": 5.74, "r²SCAN": 3.02, "HSEsol": 4.31}, "gap_under_pressure_meV_per_GPa": {"HSE06": 46.3, "DD-r²SCAN": 44.7, "r²SCAN": 45.0, "HSEsol": 44.4, "G₀W₀": 53.8}, "dipole_to_add_per_unit_charge_for_the_conduction_band_in_HSE06_eV": [8.4, 7.8, 9.0, 0.0, -0.6, 0.0]}, "states": [{"charge": 0, "net_spin_μB": 2, "structure_in_HSE06": {"point_group_within_0.04_Å": "1", "in_words": "One Li has 4 O at 1.81 to 1.98 Å, and lies 0.21 Å from a site of Ga, which in the perfect crystal has 4 neighbours at a mean 1.84 Å. The largest moments, in μB, are 0.86 on O and 0.78 on O.", "nearest_atoms_Å": ["Li 0.00 0.00 0.00", "O 1.09 1.44 0.11", "O -1.38 -0.08 1.22", "O 1.04 -1.62 0.21", "O -0.33 -0.08 -1.95"]}, "Bader_charges_and_volumes_in_HSE06": "Li +0.89 e and 2.8 Å³; the perfect host's Ga +2.01 e and 7.7 Å³; the perfect host's O -1.34 e and 12.4 Å³", "elastic_dipole_eV": {"HSE06": [5.0, 2.4, 0.9, -0.3, 0.3, 0.1], "DD-r²SCAN": [5.0, 2.3, 1.4, -0.2, 0.5, 0.1], "HSEsol": [5.2, 2.1, 0.2, -0.4, 0.5, 0.1]}, "relaxation_volume_Å3": {"HSE06": 2.8, "DD-r²SCAN": 2.6, "HSEsol": 2.5}, "slopes_of_the_formation_energy": {"meV_per_%_of_biaxial_strain": {"(0 0 1)": {"HSE06": -70, "DD-r²SCAN": -64, "HSEsol": -73}}, "meV_per_%_of_strain_under_uniaxial_stress": {"[1 0 0]": {"HSE06": -41, "DD-r²SCAN": -40, "HSEsol": -47}}}}, {"charge": -1, "net_spin_μB": 1, "structure_in_HSE06": {"point_group_within_0.04_Å": "m", "in_words": "One Li has 3 O at 1.83 to 1.88 Å and 1 O at 2.04 Å, and lies 0.22 Å from a site of Ga, which in the perfect crystal has 4 neighbours at a mean 1.84 Å. The largest moments, in μB, are 0.86 on O.", "nearest_atoms_Å": ["Li 0.00 0.00 0.00", "O 1.01 -1.53 0.07", "O 1.01 1.53 0.07", "O -1.46 0.00 1.19", "O -0.43 0.00 -1.99"]}, "Bader_charges_and_volumes_in_HSE06": "Li +0.89 e and 2.8 Å³", "elastic_dipole_eV": {"HSE06": [2.0, 1.2, 2.3, 0.0, -1.0, 0.0], "DD-r²SCAN": [2.1, 1.1, 2.1, 0.0, -0.8, 0.0], "r²SCAN": [2.5, 0.2, 0.5, 0.0, -1.4, 0.0], "HSEsol": [2.0, 0.8, 1.7, 0.0, -0.8, 0.0]}, "relaxation_volume_Å3": {"HSE06": 1.6, "DD-r²SCAN": 1.5, "r²SCAN": 1.1, "HSEsol": 1.3}, "relaxation_volume_with_the_Fermi_level_at_the_conduction_band_Å3": {"HSE06": -5.8, "DD-r²SCAN": -5.7, "r²SCAN": -6.1, "HSEsol": -5.8}, "slopes_of_the_formation_energy": {"meV_per_%_of_biaxial_strain": {"(0 0 1)": {"HSE06": -17, "DD-r²SCAN": -18, "r²SCAN": -21, "HSEsol": -16}}, "meV_per_%_of_strain_under_uniaxial_stress": {"[1 0 0]": {"HSE06": -6, "DD-r²SCAN": -9, "r²SCAN": -18, "HSEsol": -9}}}}, {"charge": -2, "net_spin_μB": 0, "structure_in_HSE06": {"point_group_within_0.1_Å": "m", "in_words": "One Li has 4 O at 1.99 to 2.13 Å and 2 O at 2.29 to 2.30 Å, and lies on a site of Ga, which in the perfect crystal has 6 neighbours at a mean 2.00 Å.", "nearest_atoms_Å": ["Li 0.00 0.00 0.00", "O -1.97 0.00 -0.26", "O 0.44 -1.63 -1.12", "O 0.45 1.62 -1.12", "O 1.94 0.00 0.88", "O -0.17 1.67 1.56", "O -0.17 -1.68 1.56"]}, "Bader_charges_and_volumes_in_HSE06": "Li +0.90 e and 3.0 Å³", "elastic_dipole_eV": {"HSE06": [3.6, 4.4, 4.5, 0.0, -0.6, 0.0], "r²SCAN": [3.6, 4.0, 3.9, 0.0, -0.5, 0.0], "HSEsol": [3.1, 4.0, 4.1, 0.0, -0.6, 0.0]}, "relaxation_volume_Å3": {"HSE06": 3.6, "DD-r²SCAN": 3.2, "r²SCAN": 3.3, "HSEsol": 3.0}, "relaxation_volume_with_the_Fermi_level_at_the_conduction_band_Å3": {"HSE06": -11.2, "DD-r²SCAN": -11.2, "r²SCAN": -11.1, "HSEsol": -11.2}, "slopes_of_the_formation_energy": {"meV_per_%_of_biaxial_strain": {"(0 0 1)": {"HSE06": -52, "DD-r²SCAN": -45, "r²SCAN": -51, "HSEsol": -43}}, "meV_per_%_of_strain_under_uniaxial_stress": {"[1 0 0]": {"HSE06": -7, "DD-r²SCAN": -2, "r²SCAN": -9, "HSEsol": -4}}}}], "levels": [{"transition": "(0/-1)", "above_the_valence_band_eV": {"HSE06": 1.35, "DD-r²SCAN": 2.13, "HSEsol": 1.29}, "growth_of_its_distance_from_the_valence_band_meV_per_GPa": {"HSE06": -7, "DD-r²SCAN": -7, "HSEsol": -8}, "growth_of_its_distance_from_the_conduction_band_meV_per_GPa": {"HSE06": 54, "DD-r²SCAN": 52, "HSEsol": 52}}, {"transition": "(-1/-2)", "notes": ["These charges' lowest forms are different centres, on unlike sites. So this level and its shifts hold only if the defect can move from one to the other."], "above_the_valence_band_eV": {"HSE06": 1.61, "DD-r²SCAN": 2.43, "r²SCAN": 0.83, "HSEsol": 1.56}, "growth_of_its_distance_from_the_valence_band_meV_per_GPa": {"HSE06": 12, "DD-r²SCAN": 11, "r²SCAN": 14, "HSEsol": 11}, "growth_of_its_distance_from_the_conduction_band_meV_per_GPa": {"HSE06": 34, "DD-r²SCAN": 34, "r²SCAN": 31, "HSEsol": 34}}], "agreement_of_the_methods": "Each of the defect's volumes and slopes has 3 to 4 methods. Of the 15 that aren't close to zero, they agree on every sign, and their range is a median 15% of the largest size. They agree on the order of the charges' volumes.", "series_in_HSE06": {"hydrostatic_pressure": {"volume_change_%": [-1.5, 0.0, 1.5], "pressure_GPa": [2.8, 0.0, -2.63], "band_gap_eV": [4.316, 4.19, 4.065], "charge_0": {"change_in_formation_energy_meV": [43, 0, -51], "mean_distance_from_Li_to_its_4_nearest_O_Å": [1.876, 1.895, 1.914]}, "charge_-1": {"change_in_formation_energy_meV": [22, 0, -32], "mean_distance_from_Li_to_its_4_nearest_O_Å": [1.878, 1.897, 1.916]}, "charge_-2": {"change_in_formation_energy_meV": [56, 0, -68], "mean_distance_from_Li_to_its_4_nearest_O_Å": [2.027, 2.041, 2.054]}, "(0/-1)_above_the_valence_band_eV": [1.334, 1.354, 1.373], "(-1/-2)_between_different_centres_above_the_valence_band_eV": [1.641, 1.608, 1.571]}, "biaxial_strain_on_(0 0 1)": {"strain_%": [-2.0, -1.0, 0.0, 1.0, 2.0], "stress_GPa": [-7.17, -3.62, 0.0, 3.62, 7.17], "volume_change_per_unit_strain": 1.39, "band_gap_eV": [4.386, 4.293, 4.19, 4.038, 3.861], "rise_of_the_valence_top_beyond_its_mean_slope_meV": [-2, -1, 0, 41, 98], "charge_0": {"change_in_formation_energy_meV": [98, 60, 0, -79, -176], "mean_distance_from_Li_to_its_4_nearest_O_Å": [1.863, 1.878, 1.895, 1.912, 1.931]}, "charge_-1": {"change_in_formation_energy_meV": [15, 12, 0, -65, -159], "mean_distance_from_Li_to_its_4_nearest_O_Å": [1.865, 1.88, 1.897, 1.914, 1.932]}, "charge_-2": {"change_in_formation_energy_meV": [55, 41, 0, -146, -346], "mean_distance_from_Li_to_its_4_nearest_O_Å": [2.025, 2.031, 2.041, 2.053, 2.068]}, "(0/-1)_above_the_valence_band_eV": [1.271, 1.306, 1.354, 1.368, 1.371], "(-1/-2)_between_different_centres_above_the_valence_band_eV": [1.648, 1.636, 1.608, 1.527, 1.42]}, "uniaxial_stress_along_[1 0 0]": {"strain_%": [-1.0, 0.0, 1.0], "stress_GPa": [-1.6, 0.0, 1.59], "volume_change_per_unit_strain": 0.39, "band_gap_eV": [4.221, 4.19, 4.157], "charge_0": {"change_in_formation_energy_meV": [40, 0, -42], "mean_distance_from_Li_to_its_4_nearest_O_Å": [1.892, 1.895, 1.898]}, "charge_-1": {"change_in_formation_energy_meV": [7, 0, -10], "mean_distance_from_Li_to_its_4_nearest_O_Å": [1.893, 1.897, 1.9]}, "charge_-2": {"change_in_formation_energy_meV": [4, 0, -14], "mean_distance_from_Li_to_its_4_nearest_O_Å": [2.039, 2.041, 2.044]}, "(0/-1)_above_the_valence_band_eV": [1.321, 1.354, 1.387], "(-1/-2)_between_different_centres_above_the_valence_band_eV": [1.605, 1.608, 1.604]}}, "run_times": ["HSE06 relaxation and search for lower states of the perfect supercell, in the DFT code (170 atoms): 29 s on one H200.", "HSE06 relaxation and search for lower states, in the DFT code (170 atoms): 45 s on one H100.", "HSE06 relaxations and searches for lower states under strain of the perfect supercell, in the DFT code, 2 runs (170 atoms): 53 to 57 s each on one H200.", "HSE06 relaxations and searches for lower states under strain of the perfect supercell, in the DFT code (170 atoms): 91 s on one H100.", "HSE06 relaxations and searches for lower states under strain, in the DFT code, 3 runs (170 atoms): 181 to 254 s each on one H200.", "HSE06 relaxation and search for lower states, in the DFT code, 2 runs (170 atoms): 27 to 35 s each on one H200.", "DD-r²SCAN relaxation and search for lower states of the perfect supercell, in the DFT code (170 atoms): 42 s on one H200.", "DD-r²SCAN relaxation and search for lower states, in the DFT code (170 atoms): 60 s on one H100.", "DD-r²SCAN relaxation and search for lower states, in the DFT code, 2 runs (170 atoms): 40 to 59 s each on one H200.", "r²SCAN relaxation and search for lower states of the perfect supercell, in the DFT code (170 atoms): 139 s on 8 vCPUs (AMD EPYC).", "r²SCAN relaxation and search for lower states, in the DFT code, 3 runs (170 atoms): 159 to 548 s each on 8 vCPUs (AMD EPYC).", "HSEsol relaxation and search for lower states of the perfect supercell, in the DFT code (170 atoms): 41 s on one H100.", "HSEsol relaxation and search for lower states, in the DFT code, 3 runs (170 atoms): 43 to 54 s each on one H200."]}